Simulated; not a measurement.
{"series": "The cleavage of diamond-cubic Ge, with Sb on Ge sites, 1 in 4 cells", "what_changes": "the plane", "about": "These values are gathered from the members' own records, and the series may have further members that aren't given here. A pair of members is compared in the methods that have both. The methods disagree on it if two put it in opposite orders, each by more than any stated margin, and it's otherwise too close to tell if one is within that margin. Signs are counted likewise. A percentage is null where the mean size is within the margin. Agreement between methods doesn't show that they're right.", "quantities": [{"quantity": "the change in the relaxed work of separation, in eV for each guest", "methods_and_checks": ["The work of separation is the energy to part the crystal at a cut, per unit area, and so is the sum of the two new faces' energies. The rigid one moves the two sides apart with no atom relaxed, and the traction is its slope with the opening. The relaxed work's change for each guest is the guest's energy on the new face less that in the crystal, which is the segregation energy in Rice and Wang's theory of embrittlement. A negative one weakens the crystal. The number of guests is fixed, as in a fast fracture, and every cell is neutral. r²SCAN relaxed a member in VASP 6.6.1 (a patched build), and any other functional is a single point on its structures, strained to its own lattice but for HSE06 and r²SCAN+rVV10. Values of this sort haven't been checked against measurements."], "members": [{"note": "HSE06 gave no result with the guests. One of its runs didn't converge, or ran out of time, from either of two starts. "}, {"note": "From either of two starts, a single point for PBEsol's value kept under half the moments of the state that it repeats, so it may be another magnetic state's. HSE06 gave no result with the guests. One of its runs didn't converge, or ran out of time, from either of two starts. Even in the plane's own cell, the clean faces are a reconstruction that the search found, and which may need heat to form. Relaxed as they were cut, their work without spin is 0.26 J/m², or 12%, higher.", "r2SCAN": -1.54, "PBEsol": -1.12, "r2SCAN+rVV10": -1.55}]}, {"quantity": "the change in the peak of the rigid traction, in per cent", "methods_and_checks": ["The work of separation is the energy to part the crystal at a cut, per unit area, and so is the sum of the two new faces' energies. The rigid one moves the two sides apart with no atom relaxed, and the traction is its slope with the opening. The relaxed work's change for each guest is the guest's energy on the new face less that in the crystal, which is the segregation energy in Rice and Wang's theory of embrittlement. A negative one weakens the crystal. The number of guests is fixed, as in a fast fracture, and every cell is neutral. r²SCAN relaxed a member in VASP 6.6.1 (a patched build), and any other functional is a single point on its structures, strained to its own lattice but for HSE06 and r²SCAN+rVV10. Values of this sort haven't been checked against measurements."], "members": [{"note": "HSE06 gave no result with the guests. One of its runs didn't converge, or ran out of time, from either of two starts. ", "r2SCAN": -17.4, "PBEsol": -14.0, "r2SCAN+rVV10": -16.2}, {"note": "From either of two starts, a single point for PBEsol's value kept under half the moments of the state that it repeats, so it may be another magnetic state's. HSE06 gave no result with the guests. One of its runs didn't converge, or ran out of time, from either of two starts. Even in the plane's own cell, the clean faces are a reconstruction that the search found, and which may need heat to form. Relaxed as they were cut, their work without spin is 0.26 J/m², or 12%, higher.", "r2SCAN": -6.0, "PBEsol": -5.0, "r2SCAN+rVV10": -4.6}]}]}